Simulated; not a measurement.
{"property": "local vibrational modes of a defect", "host": "monoclinic ZrO₂", "formula": "ZrO2", "defect": "an interstitial H paired with an interstitial O", "symbol": "H_i–O_i", "charge": "+1", "space_group_of_the_host": "P2_1/c", "series": ["Local modes of an interstitial H paired with another defect, in monoclinic ZrO₂", "Local modes of H_i–O_i in monoclinic ZrO₂, by charge", "Local modes of H_i–O_i(+1) across hosts"], "method": "Every value is calculated by DFT, and not measured, in the plane-wave PAW program VASP 6.6.1, and is in the meta-GGA r²SCAN unless it's under another method's name. The cell has 72 sites, on the lattice of r²SCAN in our DFT code, with one mean-value k-point, a cutoff of 500 eV and the PAW files H_GW, O_GW_new and Zr_sv_GW. Its charge has a uniform background, and its forces no correction for that. Each run began with a rough one in PBEsol, from neutral atoms, whose mismatch in charge can set off a BRMIX warning there. The form and spin that it starts from were the lowest at this charge in HSE06, in a search of many sites, shapes and spins in our DFT code, on an earlier build, in which this charge is stable for some Fermi levels. That leaves out states whose carrier spreads into the host's bands. Such a search misses a lower form in about 4% of cases. r²SCAN relaxed that start, and moved each light atom (H#2 and O#1) by ±0.02 Å along three axes. The other force constants began as the perfect supercell's in r²SCAN, with guessed springs for new bonds. Those that a local mode needs were then calculated, by further moves along it, until at least 95% of it lay along calculated moves. That analysis is by our own code. To compare methods, the screened hybrid HSE06 and the GGAs PBEsol and RPBE were each set to relax the defect in that cell, and to move it there along the highest of those modes, up to three (only the highest of a degenerate set), allowing for a small change in their shape. All keep that one lattice. Each method's own would change its values. A stretch's anharmonic levels solve Schrödinger's equation on r²SCAN's curve along that mode alone. That leaves out its coupling to bends, rotation and the neighbours' own motion, which matters most for H between two atoms or in a strong hydrogen bond. There is no dispersion term, spin–orbit coupling, temperature or zero-point expansion of the lattice.", "lab_check": "For modes of H, r²SCAN passed a check against 43 measured lines, mostly stretches, in Si, Ge, III–V and II–VI compounds and oxides. Taking the anharmonic fundamental where one is given, it was 3.3% off on average and 12% at worst, and its changes between defects in one host were 15% off, with the right sign in all 61 that were over 3%. Ten of those stretches have only a harmonic value, which was 5% too high on average. With the same anharmonic shifts, HSE06 was about 4% off (mostly too high), PBEsol 6% (mostly too low) and RPBE 3%. For modes of heavier atoms, r²SCAN passed a check against 45 measured lines in semiconductors, with none in an oxide. It found no mode for one. Its harmonic values of the rest were 2.0% off on average and 9% at worst, and its changes between defects in one host were 8% off, with the right sign in 269 of the 270 that were over 3%. HSE06 was about 2% off, and PBEsol and RPBE 3 to 4% too low. Over both H and heavier atoms, 45 isotope shifts were 4.6% off. Most of the measured lines were read in abstracts, reviews and tables, and no mode in a gap of the host's bands was among them.", "known_error": "In 95 defects in oxides, nitrides and other crystals with wide gaps, a cell of about twice this size changed local modes by 0.5% on average and 2.6% at most, but for one that relaxed otherwise. A 2×2×2 k-mesh changed those of about 120 defects by 0.2% on average and 3% at most. Harder PAW files at 950 eV changed 115 defects' modes by 0.5% on average and 7% at most. Moving every atom changed three defects' by at most 0.2%. A mode near a band's edge can count as local in one cell and not in another, and one can be missed if it's weakly localised, above all in a gap, or if it lies mostly on a displaced neighbour. Under 1,000 cm⁻¹ HSE06's values, which come from its forces, are now and then rough. ", "definitions": "A local mode here lies outside the perfect crystal's phonon bands (over 1% above their top, or in a gap and 2.5% clear of them), and has at least 30% of its kinetic energy on the light atoms and their neighbours. The defect's other atoms may have modes of their own, which are given apart, and only where they were calculated and lie over 2% above the bands. The point group is that of the atoms within about 3 Å of the defect, to 0.05 Å. Modes that it makes degenerate are given as one, at their mean, since the cell's shape and its k-points can split them, and can lower the point group too. Wavenumbers are harmonic unless they're called anharmonic, and are for each element's commonest isotope. Whether a mode shows in infrared absorption or Raman scattering isn't calculated. A light atom's force constants and own wavenumbers are with every other atom held, along its three principal axes, and aren't lines of a spectrum. Its quartiles are those of the wavenumbers among which its kinetic energy along that axis is shared once all atoms move. Inside the host's bands these are rough, since they rest mostly on the perfect crystal's force constants, and are no sharp lines. A small v is a vacancy.", "structure_in_r²SCAN": {"shape": "One H lies between the sites, with 1 O at 0.97 Å. One O lies 0.96 Å from a 3-fold site of O, with 1 O at 1.48 Å and 2 Zr at 2.17 to 2.24 Å. Those two atoms are 3.48 Å apart.", "point_group": "C1", "atoms_Å": {"O#1": "0.000 0.000 0.000", "H#2": "0.652 2.231 -2.591", "O#3": "0.340 1.465 -2.078", "O#4": "-0.504 0.710 1.201", "Zr#5": "0.981 1.931 0.102", "Zr#6": "-2.010 -0.793 0.575", "Zr#7": "-1.705 2.328 -2.061", "O#8": "-0.406 3.816 -2.765"}, "largest_force_left_eV/Å": 0.004}, "electrons_in_r²SCAN": {"net_spin_μB": 0, "least_gap_within_one_spin_at_the_k_point_eV": 4.29, "energies_of_other_net_spins_above_it_unrelaxed_eV": {"2 μB": 3.69}}, "top_of_the_host's_phonon_bands_in_r²SCAN": "806 cm⁻¹, from the force constants of a perfect cell of 144 sites. Those lack the long-range field of the longest longitudinal optical waves, which may lie higher, or in a gap. Without that field a gap among the optical bands can also close, and a mode in it then isn't listed.", "local_modes": [{"r²SCAN_wavenumber_cm⁻¹": 3557, "degeneracy": 1, "lies": "341% above the host's phonon bands", "motion": "It mainly stretches O#3–H#2.", "shares_of_its_kinetic_energy": {"H#2": 0.94, "O#3": 0.06}, "moves_for_a_longest_of_1": {"H#2": "0.35 0.77 -0.53", "O#3": "-0.02 -0.05 0.03"}, "changes_of_bonds_with_those_moves": {"H#2–O#3": 1.06, "H#2–Zr#7": 0.43}, "isotopes_in_r²SCAN": [{"change": "D in place of H at H#2", "wavenumber_cm⁻¹": 2587, "shift_cm⁻¹": -970.6, "ratio_of_H's_to_D's": 1.375}, {"change": "¹⁸O in place of ¹⁶O at O#3", "wavenumber_cm⁻¹": 3546, "shift_cm⁻¹": -11.1}], "anharmonic_in_r²SCAN": {"fundamental_cm⁻¹": 3365, "change_from_the_harmonic_%": -5.4, "first_overtone_cm⁻¹": 6528, "fundamental_with_D_cm⁻¹": 2486, "ratio_of_H's_to_D's": 1.353, "change_in_O#3–H#2_in_Å_and_energy_in_eV": ["-0.254 2.914", "-0.127 0.495", "0.000 0.000", "0.127 0.265", "0.254 0.801", "0.381 1.377", "0.509 1.891"], "notes": ["Of the terms that are left out, the neighbours' giving way to its mean pull would by itself lower it by roughly 2%."]}, "by_method_cm⁻¹": {"r²SCAN": 3557, "HSE06": 3619, "PBEsol": 3327, "RPBE": 3491}, "methods'_range_as_%_of_their_mean": 8.4}, {"r²SCAN_wavenumber_cm⁻¹": 901, "degeneracy": 1, "lies": "12% above the host's phonon bands", "motion": "It's shared by O#1 and H#2.", "shares_of_its_kinetic_energy": {"O#1": 0.43, "O#4": 0.42, "H#2": 0.12}, "moves_for_a_longest_of_1": {"O#1": "0.17 -0.22 -0.39", "H#2": "-0.67 0.58 0.47", "O#3": "0.04 -0.07 -0.01", "O#4": "-0.16 0.19 0.40"}, "changes_of_bonds_with_those_moves": {"H#2–Zr#7": -0.78, "O#1–O#4": 0.95, "O#1–Zr#5": 0.15, "O#1–Zr#6": 0.18}, "isotopes_in_r²SCAN": [{"change": "D in place of H at H#2", "wavenumber_cm⁻¹": 900, "shift_cm⁻¹": -0.9, "ratio_of_H's_to_D's": 1.001}, {"change": "¹⁸O in place of ¹⁶O at O#1", "wavenumber_cm⁻¹": 875, "shift_cm⁻¹": -26.1}, {"change": "¹⁸O in place of ¹⁶O at O#4", "wavenumber_cm⁻¹": 875, "shift_cm⁻¹": -25.8}], "by_method_cm⁻¹": {"r²SCAN": 901, "HSE06": 986, "PBEsol": 886, "RPBE": 867}, "methods'_range_as_%_of_their_mean": 13.0}, {"r²SCAN_wavenumber_cm⁻¹": 895, "degeneracy": 1, "lies": "11% above the host's phonon bands", "motion": "H#2 moves across its bond to O#3: a bend, or wag.", "shares_of_its_kinetic_energy": {"H#2": 0.73, "O#4": 0.07, "O#1": 0.07, "O#3": 0.07}, "moves_for_a_longest_of_1": {"O#1": "0.03 -0.04 -0.06", "H#2": "0.73 -0.57 -0.38", "O#3": "-0.04 0.06 0.01", "O#4": "-0.03 0.03 0.07"}, "changes_of_bonds_with_those_moves": {"H#2–Zr#7": 0.82, "O#1–O#4": 0.16}, "isotopes_in_r²SCAN": [{"change": "D in place of H at H#2", "no_value": "It then mixes with other modes, or no longer counts as local."}, {"change": "¹⁸O in place of ¹⁶O at O#1", "no_value": "It then mixes with other modes, or no longer counts as local."}], "by_method_cm⁻¹": {"r²SCAN": 895, "HSE06": 926, "PBEsol": 862, "RPBE": 857}, "methods'_range_as_%_of_their_mean": 7.7}], "light_atoms_in_r²SCAN": [{"atom": "H#2", "neighbours_Å": {"O#3": 0.974, "Zr#7": 2.418}, "angle_between_them_°": 67, "nearest_N_O_or_F_that_it_faces": "O#8, at 1.91 Å from it and 2.56 Å from O#3, with an angle of 121° at the H", "principal_axes": [{"axis": "-0.35 -0.77 0.53", "force_constant_eV/Å²": 44.3, "own_wavenumber_cm⁻¹": 3457, "quartiles_cm⁻¹": [3560, 3560, 3560]}, {"axis": "-0.71 0.59 0.38", "force_constant_eV/Å²": 2.7, "own_wavenumber_cm⁻¹": 853, "quartiles_cm⁻¹": [900, 900, 900]}, {"axis": "0.61 0.25 0.76", "force_constant_eV/Å²": 2.16, "own_wavenumber_cm⁻¹": 764, "quartiles_cm⁻¹": [780, 800, 800]}], "harmonic_zero_point_energy_saved_by_D_meV": 90}, {"atom": "O#1", "neighbours_Å": {"O#4": 1.484, "Zr#5": 2.168, "Zr#6": 2.236}, "principal_axes": [{"axis": "0.35 -0.48 -0.80", "force_constant_eV/Å²": 25.9, "own_wavenumber_cm⁻¹": 664, "quartiles_cm⁻¹": [210, 770, 900]}, {"axis": "-0.70 -0.71 0.12", "force_constant_eV/Å²": 10.6, "own_wavenumber_cm⁻¹": 425, "quartiles_cm⁻¹": [370, 410, 460]}, {"axis": "0.63 -0.52 0.58", "force_constant_eV/Å²": 3.31, "own_wavenumber_cm⁻¹": 237, "quartiles_cm⁻¹": [160, 200, 260]}]}], "bonds_by_method_Å": {"H#2–O#3": {"r²SCAN": 0.974, "HSE06": 0.971, "PBEsol": 0.993, "RPBE": 0.979}, "H#2···O#8": {"r²SCAN": 1.914, "HSE06": 1.895, "PBEsol": 1.849, "RPBE": 1.936}, "O#1–O#4": {"r²SCAN": 1.484, "HSE06": 1.452, "PBEsol": 1.478, "RPBE": 1.497}}, "host_crystal": {"primitive_cell_Å": ["5.1534 0.0000 -0.0098", "0.0000 5.2249 0.0000", "-0.8617 0.0000 5.2606"], "supercell_matrices": {"72 sites": [[-1, 1, 1], [-1, -1, 1], [1, 0, 2]]}}, "run_times": ["r²SCAN relaxation, force constants and local modes, in VASP, in the small cell (74 atoms): 3,701 s on 16 vCPUs (AMD EPYC).", "HSE06 relaxation and displacements, in VASP, in the small cell (74 atoms): 4,255 s on 32 vCPUs (AMD EPYC).", "PBEsol relaxation and displacements, in VASP, in the small cell (74 atoms): 692 s on 16 vCPUs (AMD EPYC).", "RPBE relaxation and displacements, in VASP, in the small cell (74 atoms): 765 s on 16 vCPUs (AMD EPYC).", "r²SCAN single point at another spin, in VASP, in the small cell (74 atoms): 250 s on 16 vCPUs (AMD EPYC)."]}